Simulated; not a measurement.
{"formula": "Rb3TcF8", "space_group": "P6_3mc", "property": "effective masses", "method": {"name": "r²SCAN without spin–orbit coupling or phonons, as the bare bands' conductivity masses, averaged over each edge's carriers at 300 K", "program": "The DFT code and BoltzTraP2 26.3.1"}, "notes": ["A carrier's mass is the harmonic mean over directions.", "The distance to the next band is the least at one k-point, among the states within 0.1 eV of the edge.", "The moments are held in their order, which a real crystal may have lost at 300 K. Another order, even of nearly the same energy, can halve or double a heavy mass.", "Values are capped at 50 mₑ. A heavier mass is only rough, and the interpolation's noise can make it far too light.", "The remaining notes are on the crystal's structure and ground state.", "r²SCAN can choose the wrong magnetic order, or give one to a crystal that really has none."], "caution": "Some of these results are doubtful; see the notes after them.", "values": {"electron_mass_mₑ": "over 50", "electron_masses_by_direction_mₑ": {"in the ab plane": "over 50", "along c": 27}, "electron_density_of_states_mass_mₑ": 21, "effective_density_of_conduction_states_at_300_K_per_cm3": 2.4e+21, "conduction_bottom_at": "L", "distance_to_the_next_conduction_band_of_its_spin_eV": 0.04, "hole_mass_mₑ": "over 50", "hole_masses_by_direction_mₑ": {"in the ab plane": 46, "along c": "over 50"}, "hole_density_of_states_mass_mₑ": 29, "effective_density_of_valence_states_at_300_K_per_cm3": 4e+21, "valence_top_at": "L", "distance_to_the_next_valence_band_of_its_spin_eV": 0.0}, "structure": {"cell": {"a": 8.254, "c": 7.011}, "sites": [["Rb", "6c", 0.1555, 0.8445, 0], ["Tc", "2b", "1/3", "2/3", 0.4399], ["F", "2a", 0, 0, 0.2528], ["F", "2b", "1/3", "2/3", 0.1618], ["F", "6c", 0.228, 0.772, 0.6106], ["F", "6c", 0.4634, 0.5366, 0.3581]], "relaxed_in": "r²SCAN", "starting_structure": "a guess, made by putting other elements into another crystal's structure, and relaxing or resizing it with learned potentials"}, "ground_state": {"method": "r²SCAN", "program": "dft", "energy_above_hull_meV_per_atom": 1, "magnetic_order": "antiferromagnetic", "kind_of_order_is_decided_in_this_method": false}, "notes_on_the_results": {"notes": ["Electrons, whose edge lies at L: 190 mₑ in the ab plane and 26.7 along c, with a harmonic mean of 63. Their density-of-states mass, with all bands and valleys, is 20.7 mₑ. At the edge's own wavevector, the next band of its spin lies 0.11 eV higher. Among the states within 0.1 eV of the edge, that vertical distance falls to about 0.04 eV.", "Holes, whose edge lies at L: 46.3 mₑ in the ab plane and 6800 along c, with a harmonic mean of 69. Their density-of-states mass, with all bands and valleys, is 29.4 mₑ. At the edge's own wavevector, the next band of its spin lies 0.04 eV lower. Among the states within 0.1 eV of the edge, that vertical distance falls to zero.", "The gap of these bands, 2.28 eV, is well under HSE06's, 3.92, so their edges may be other states than the real ones, or have other shapes.", "The remaining notes are on the crystal's structure and ground state.", "The magnetic order is undecided, since the lowest states are too close to rank with confidence.", "Without a U, the gap in r²SCAN of a compound with moments on an open d shell can be several times too narrow."], "on_the_method": {"known_error": "We have no test on magnets or on bands as narrow as its electrons' and holes', whose masses depend strongly on the functional, and whose real carriers often hop as small polarons."}}, "run_times": {"this_property": ["r²SCAN single point with band energies, 4 runs (24 atoms, 150 k-points, spin-polarised): from 35 s (bands at 24 k-points) to 2.7 min (bands at 320 k-points) on 16 vCPUs (Intel Xeon), summing to 6.8 min.", "BoltzTraP2, band interpolation and Boltzmann transport (24 atoms, 10 bands, 24 irreducible k-points): 3 s on 4 vCPUs (AMD EPYC).", "Together these used 1.8 vCPU-hours."]}}